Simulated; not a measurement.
{"subject": "Segregation of Cl to the Σ7 (321)[-111] symmetric tilt boundary of Cu (fcc)", "series": ["Guests at the Σ7 (321)[-111] symmetric tilt boundary of Cu (fcc), in which the guest changes", "Cl at the grain boundaries of Cu (fcc), in which the boundary changes", "Cl at the Σ7 (321)[-111] symmetric tilt boundary of fcc metals, in which the host changes"], "method": "Plane-wave PAW r²SCAN, at a cutoff of 450 eV, with no spin–orbit coupling, zero-point energy or entropy. The periodic cell has 200 sites and one guest for every 0.96 nm² of the boundary, 9.1 Å from its images. Its size is fixed, and its second boundary, whose atoms are held, is 12.2 Å away. The learned potential PET-MAD proposed forms at the boundary from 78 starts. r²SCAN relaxed 7 of those forms, mostly the likeliest to be lowest. The perfect crystal, in a cell of 108 sites, was searched likewise. The starts had the guest both on sites and in holes, and an atom that it replaces goes to the perfect crystal. A guest beside a vacancy wasn't tried, and a large one may lie lower there. Relaxations ran to 0.015 eV/Å, looser than the program's default, on 4 k-points with a Gaussian smearing of 0.25 eV. Each energy is a single point on 26 k-points, at a smearing of 0.15 eV, with a search for lower electronic states, extrapolated to no smearing. In those the program solves a few k-points and interpolates to the rest, which isn't its default, and the search's trials take a coarser mesh. The other cells' meshes are about as dense. The other methods are such single points on r²SCAN's lowest structures, scaled to their own volume of Cu: PBEsol (390 eV, lengths × 0.9964) and RPBE (390 eV, lengths × 1.0269). Neighbours are an element's atoms up to 1.25 times as far as its nearest. A segregation energy is a form's energy less that of the guest's lowest form in the perfect crystal, so a negative one means that the boundary binds it. Whether the guest would dissolve or precipitate isn't tested.", "known_errors": "In our tests on 14 cases in metals, twice the area moved the lowest segregation energy by 0.04 eV on average (6% of the mean size, and at most 0.20 eV), and the change in the work of separation by 0.05 eV on average (5% of the mean size, and at most 0.39 eV). Harder searches on other potentials found a form over 0.05 eV lower, in the bulk or at the boundary, in none of 40 random cases, and on the faces in 1 of 40.", "lab_check": "This sort missed its lab check, of segregation energies in metals. Differences between guests' enthalpies in one metal were off by 0.43 eV, or 139% of their measured size. The median of three of our higher-energy boundaries stood for a polycrystal. Ours is the lowest site's energy at 0 K, while a measurement is made hot, and averages over many sites.", "clean_boundary": {"method": "r²SCAN", "crystal": "fcc", "sigma": 7, "disorientation_deg": 38.21, "energy_J_m2": 0.951, "excess_volume_A": 0.25, "work_of_separation_J_m2": 2.79, "roomiest_hole_radius_A": 1.97, "roomiest_hole_radius_in_the_bulk_A": 1.79, "repeat_in_coincidence_cells": 1, "found_by": "A search of 1,609 trials on interatomic potentials, ranked by the learned PET-MAD, varied the grains' slide, the boundary's number of atoms and its repeat, at the crystal's composition. r²SCAN relaxed the lowest candidates, and this is the lowest of those that ended soundly, or the simplest that ties with it."}, "in_the_perfect_crystal": [{"form": "in place of Cu", "r²SCAN": {"site_without_the_guest": {"neighbours": "12 Cu at a mean 2.53 Å", "Voronoi_volume_A3": 11.4}, "guest_to_neighbours_A": {"Cu": [2.61, 2.61, 2.61, 2.61, 2.61, 2.61, 2.61, 2.61, 2.61, 2.61, 2.61, 2.62]}, "guest_Voronoi_volume_A3": 12.6, "largest_move_of_the_host_A": 0.09, "guest_Bader_charge_e": -0.61}}], "at_the_boundary": [{"form": "in place of Cu, 0.8 Å from the plane", "such_places_per_nm2": 4.18, "r²SCAN": {"site_without_the_guest": {"neighbours": "11 Cu at a mean 2.56 Å", "Voronoi_volume_A3": 12.2}, "guest_off_that_site_A": 0.69, "guest_to_neighbours_A": {"Cu": [2.37, 2.38, 2.43, 2.45, 2.48, 2.63, 2.85]}, "guest_Voronoi_volume_A3": 14.1, "largest_move_of_the_host_A": 0.42, "guest_Bader_charge_e": -0.59, "segregation_energy_eV": -1.03}}, {"form": "in place of Cu, 0.4 Å from the plane (the tightest site)", "such_places_per_nm2": 4.18, "r²SCAN": {"site_without_the_guest": {"neighbours": "10 Cu at a mean 2.47 Å", "Voronoi_volume_A3": 11.3}, "guest_off_that_site_A": 0.43, "guest_to_neighbours_A": {"Cu": [2.32, 2.36, 2.39, 2.4, 2.46, 2.56, 2.59, 2.85]}, "guest_Voronoi_volume_A3": 12.7, "largest_move_of_the_host_A": 0.34, "guest_Bader_charge_e": -0.64, "segregation_energy_eV": -1.02}}, {"form": "in place of Cu, 0.8 Å from the plane (the roomiest site)", "such_places_per_nm2": 4.18, "r²SCAN": {"site_without_the_guest": {"neighbours": "12 Cu at a mean 2.64 Å", "Voronoi_volume_A3": 13.2}, "guest_off_that_site_A": 0.47, "guest_to_neighbours_A": {"Cu": [2.4, 2.44, 2.47, 2.48, 2.68, 2.81, 2.82, 2.91, 2.99]}, "guest_Voronoi_volume_A3": 14.7, "largest_move_of_the_host_A": 0.21, "guest_Bader_charge_e": -0.58, "segregation_energy_eV": -0.93}}, {"form": "in place of Cu, 0.7 Å from the plane", "such_places_per_nm2": 4.18, "r²SCAN": {"site_without_the_guest": {"neighbours": "11 Cu at a mean 2.52 Å", "Voronoi_volume_A3": 11.8}, "guest_off_that_site_A": 0.59, "guest_to_neighbours_A": {"Cu": [2.36, 2.37, 2.41, 2.42, 2.44, 2.68, 2.79, 2.89]}, "guest_Voronoi_volume_A3": 13.7, "largest_move_of_the_host_A": 0.35, "guest_Bader_charge_e": -0.62, "segregation_energy_eV": -0.93}}, {"form": "in place of Cu, 1.6 Å from the plane", "such_places_per_nm2": 4.18, "r²SCAN": {"site_without_the_guest": {"neighbours": "11 Cu at a mean 2.52 Å", "Voronoi_volume_A3": 11.9}, "guest_off_that_site_A": 1.0, "guest_to_neighbours_A": {"Cu": [2.36, 2.4, 2.4, 2.43, 2.49, 2.78, 2.95]}, "guest_Voronoi_volume_A3": 14.5, "largest_move_of_the_host_A": 1.06, "guest_Bader_charge_e": -0.58, "segregation_energy_eV": -0.83}}, {"form": "in place of Cu, 1.4 Å from the plane", "such_places_per_nm2": 4.18, "r²SCAN": {"site_without_the_guest": {"neighbours": "11 Cu at a mean 2.50 Å", "Voronoi_volume_A3": 11.5}, "guest_off_that_site_A": 1.02, "guest_to_neighbours_A": {"Cu": [2.31, 2.32, 2.33, 2.39, 2.6, 2.78]}, "guest_Voronoi_volume_A3": 14.4, "largest_move_of_the_host_A": 1.09, "guest_Bader_charge_e": -0.6, "segregation_energy_eV": -0.79}}], "lowest_form": {"segregation_energy_eV": {"r²SCAN": -1.03, "PBEsol": -0.93, "RPBE": -0.85}, "agreement": "The methods agree on the sign. In r²SCAN, PBEsol and RPBE the boundary binds the guest. They span 0.18 eV, or 17% of the largest."}, "cohesion": {"method": "The cell is parted at the weakest cut that was found for the clean boundary (others may be as weak) by 13 Å of vacuum, with a dipole correction, and relaxed. The change in the work of separation is the guest's energy on the faces less that in its lowest form at the boundary (Rice and Wang's measure), so a positive one strengthens it and a negative one embrittles it. This is ideal brittle parting, with no plasticity, and it matters only as far as the guest gathers there. r²SCAN relaxed 7 of the potential's forms on the faces.", "lab_check": "This sort passed its lab check, of the sign of a guest's effect on cohesion in metals. Most of those measurements are loose, and the size of the change is unchecked.", "with_the_guest_in_its_lowest_form_on_or_just_under_either_face": {"form": "added, 1.7 Å beyond the outermost plane of a face", "r²SCAN": {"guest_to_neighbours_A": {"Cu": [2.23, 2.28]}, "largest_move_of_the_host_A": 0.12, "guest_Bader_charge_e": -0.57, "change_in_work_function_eV": 0.42, "segregation_energy_eV": -4.08}, "change_in_work_of_separation_eV_per_guest": {"r²SCAN": -3.05, "PBEsol": -2.88, "RPBE": -2.87}, "at_this_coverage": {"r²SCAN": {"J_m2": -0.51, "percent_of_the_clean_work": -18.3}}, "agreement": "The methods agree on the sign. In r²SCAN, PBEsol and RPBE it lowers the work of separation of the boundary. They span 0.18 eV, or 6% of the largest."}, "with_the_guest_left_where_that_cut_finds_it": {"form": "1.3 Å beyond the outermost plane of a face, with one Cu site left empty 2.0 Å away", "r²SCAN": {"site_without_the_guest": {"neighbours": "8 Cu at a mean 2.50 Å"}, "guest_off_that_site_A": 1.99, "guest_to_neighbours_A": {"Cu": [2.27, 2.27]}, "largest_move_of_the_host_A": 0.41, "guest_Bader_charge_e": -0.6, "change_in_work_function_eV": 0.35, "segregation_energy_eV": -3.62}, "change_in_work_of_separation_eV_per_guest": {"r²SCAN": -2.59, "PBEsol": -2.37, "RPBE": -2.46}, "at_this_coverage": {"r²SCAN": {"J_m2": -0.43, "percent_of_the_clean_work": -15.5}}, "agreement": "The methods agree on the sign. In r²SCAN, PBEsol and RPBE it lowers the work of this parting, which isn't the easiest. They span 0.22 eV, or 8% of the largest."}}, "structure": {"about": "The lowest form at the boundary, relaxed in r²SCAN, in Å, from the guest outwards. The boundary is normal to z.", "cell": [[8.258, -3.862, 0.0], [8.258, 7.724, 0.0], [0.0, 0.0, 24.392]], "atoms": "Cl 0.00 0.00 0.00; Cu -1.13 -0.70 -1.96; Cu 0.72 -2.27 -0.11; Cu -1.58 0.26 1.83; Cu -1.46 1.96 -0.08; Cu 1.01 1.99 -1.07; Cu 0.53 -1.19 2.28; Cu 2.60 -0.77 0.88; Cu -1.55 -2.28 1.18; Cu 0.57 1.36 2.70; Cu 0.98 0.39 -2.92; Cu -1.12 1.81 -2.45; Cu 0.56 3.12 0.93; Cu 2.64 1.71 1.07; Cu 0.95 -2.10 -2.48; Cu 3.05 0.68 -1.35; Cu -3.22 0.68 -1.29; Cu -1.22 -3.19 -1.30; Cu 3.05 -1.77 -1.17; Cu -3.57 -0.85 0.93; Cu -3.22 -1.75 -1.18; Cu -1.54 2.71 2.28; Cu 2.60 -0.01 3.17; Cu 0.55 -3.66 1.80; Cu -3.61 1.66 1.09; Cu -1.53 -1.43 3.64; Cu -1.12 0.15 -4.30; Cu 2.62 -2.54 2.64; Cu 0.98 2.93 -3.30; Cu -1.50 4.28 0.36; Cu -1.51 1.05 4.16; Cu -1.14 -2.34 -3.79; Cu 3.03 -0.92 -3.37; Cu 0.55 -0.33 4.61; Cu 0.87 4.48 -1.25; Cu 3.10 3.24 -1.54; Cu -3.19 -0.92 -3.39; Cu -3.60 -0.02 3.21; Cu 1.04 -4.49 -1.57; Cu 4.66 0.22 1.75; Cu -1.50 -4.70 0.91; Cu -3.57 -3.53 0.31; Cu 0.94 -1.24 -4.80; Cu 3.01 1.57 -3.74; Cu 0.55 3.85 3.22; Cu 0.55 -2.82 4.15; Cu 2.61 2.43 3.64; Cu -3.20 1.56 -3.71; Cu 4.81 1.80 -0.10; Cu -3.58 -2.56 2.70; Cu 2.62 4.08 1.78; Cu -1.12 4.24 -2.85; Cu -1.52 -3.90 3.22; Cu 5.20 -0.61 -1.59; Cu 0.96 1.27 -5.24; Cu -3.21 -3.49 -2.84; Cu 0.55 2.16 5.09; Cu -1.11 2.64 -4.78; Cu -5.60 0.28 0.28; Cu -3.59 2.43 3.64; Cu 0.96 -3.75 -4.27; Cu 4.68 2.67 2.26; Cu -5.52 -2.11 -0.10; Cu 5.09 1.80 -2.46; Cu 2.61 -1.71 5.06; Cu -1.11 -4.77 -3.38; Cu -5.25 0.35 -2.83; Cu -1.52 3.53 4.64; Cu 2.61 0.78 5.56; Cu -5.30 -2.10 -2.44; Cu -5.66 -1.19 2.27; Cu -1.51 -0.61 6.06; Cu 4.68 1.03 4.14; Cu -3.58 -1.71 5.08; Cu 3.01 -0.10 -5.70; Cu -1.13 -1.50 -6.19; Cu -3.19 -0.10 -5.72; Cu -1.53 -3.08 5.57; Cu 3.02 -2.62 -5.21; Cu 3.01 4.00 -4.25; Cu 5.08 0.14 -4.25; Cu -3.19 -2.61 -5.24; Cu -3.59 0.78 5.57; Cu -1.12 0.98 -6.66; Cu 0.54 -2.00 6.51; Cu 0.95 3.76 -5.68; Cu -1.52 1.85 6.52; Cu 0.54 0.50 7.00; Cu -1.12 -3.97 -5.72; Cu -5.26 -1.24 -4.78; Cu 0.94 -0.39 -7.15; Cu 3.01 2.37 -6.17; Cu 0.54 4.65 5.58; Cu -5.65 -0.33 4.62; Cu 0.95 -2.89 -6.65; Cu -3.18 2.37 -6.16; Cu 2.62 3.25 6.06; Cu 6.75 1.32 2.70; Cu 5.07 2.63 -4.79; Cu 4.67 3.52 4.63; Cu 0.55 -4.47 6.06; Cu -5.64 -2.82 4.16; Cu 7.17 2.11 -1.19; Cu 4.68 -0.62 6.06; Cu 2.61 -0.88 7.43; Cu 0.95 2.10 -7.60; Cu -1.12 3.47 -7.15; Cu 0.55 2.99 7.44; Cu -7.69 -2.16 1.10; Cu 4.67 1.85 6.52; Cu -3.58 -0.88 7.44; Cu 3.01 -1.77 -7.59; Cu -1.52 4.36 7.02; Cu -1.53 -2.25 7.97; Cu 5.08 0.97 -6.65; Cu -3.18 -1.77 -7.61; Cu 2.60 1.61 7.96; Cu -7.35 -2.32 -3.71; Cu -3.59 -3.36 7.01; Cu -1.50 0.18 8.50; Cu 3.01 0.72 -8.07; Cu -7.72 -1.44 3.66; Cu -1.11 -0.66 -8.59; Cu 6.74 2.15 5.08; Cu -3.19 0.73 -8.08; Cu -1.12 -3.14 -8.08; Cu -5.65 -2.01 6.52; Cu -5.25 -0.39 -7.15; Cu -3.59 1.61 7.97; Cu -3.18 -4.25 -7.16; Cu 7.14 1.25 -5.22; Cu 0.53 -1.21 8.84; Cu -1.52 -4.74 7.44; Cu -5.25 -2.89 -6.65; Cu -5.65 0.50 7.00; Cu -1.12 1.79 -9.02; Cu 0.56 -3.67 8.50; Cu 0.95 -2.07 -9.01; Cu 0.94 4.58 -8.07; Cu -1.54 2.65 8.85; Cu 0.54 1.38 9.38; Cu 0.93 0.46 -9.54; Cu 3.02 3.20 -8.59; Cu -7.31 -1.51 -6.17; Cu 0.54 5.48 7.97; Cu 4.69 0.18 8.50; Cu 0.96 -4.52 -8.58; Cu 2.63 4.05 8.50; Cu 5.09 -0.66 -8.58; Cu 2.61 -2.48 9.38; Cu 2.61 -0.04 9.76; Cu 4.66 2.65 8.84; Cu -3.59 -2.48 9.38; Cu -3.58 -0.04 9.76; Cu 0.97 2.96 -9.96; Cu 3.03 -0.91 -9.95; Cu -3.16 -0.90 -9.96; Cu 0.55 3.82 9.76; Cu 5.08 1.78 -9.02; Cu -1.13 4.32 -9.54; Cu -5.66 -1.21 8.84; Cu -1.52 -3.90 9.76; Cu -3.20 -3.40 -9.55; Cu -5.25 -2.08 -9.02; Cu 7.14 2.09 -7.60; Cu -1.12 -2.30 -10.46; Cu -1.63 -1.51 10.63; Cu -5.26 0.46 -9.54; Cu 3.01 1.56 -10.46; Cu -3.18 1.56 -10.46; Cu 0.51 -0.35 11.03; Cu -1.48 1.07 10.91; Cu -1.10 -4.77 -9.95; Cu 2.50 2.36 10.63; Cu -1.12 0.10 -11.12; Cu 0.59 -2.79 10.91; Cu 0.94 -1.28 -11.29; Cu -1.12 2.58 -11.29; Cu 6.73 1.38 9.38; Cu 4.56 -1.51 10.63; Cu -1.56 3.51 11.03; Cu 0.94 -3.76 -11.12; Cu 0.43 -5.37 10.63; Cu 4.72 1.07 10.91; Cu 0.94 1.44 -11.91; Cu 3.01 3.97 -11.12; Cu 5.07 0.10 -11.12; Cu -5.68 -0.35 11.03; Cu 2.87 -0.02 12.10; Cu 4.64 3.51 11.03; Cu -5.25 -1.28 -11.29; Cu 3.01 -2.43 -11.91; Cu -3.32 -0.02 12.10; Cu -3.19 -2.43 -11.91; Cu -5.61 -2.79 10.91; Cu 5.07 2.58 -11.29; Cu 0.81 3.84 12.10; Cu -1.26 -3.89 12.10; Cu -7.31 -2.30 -10.46; Cu 7.14 1.44 -11.91"}, "run_times": ["relaxations with the learned potential PET-MAD, which propose the guest's sites, 3 runs (108 to 200 atoms): 149 to 588 s each on 16 vCPUs (AMD EPYC, Intel Xeon).", "r²SCAN relaxation, 4 runs (108 to 109 atoms): 95 to 320 s each on 8 vCPUs (AMD EPYC).", "r²SCAN single point, with a search for lower electronic states, in the DFT code (108 atoms): 354 s on 16 vCPUs (AMD EPYC).", "r²SCAN single point, with a search for lower electronic states, in the DFT code, 9 runs (108 to 200 atoms): 31 to 103 s each on one H200.", "PBEsol stresses of the perfect crystal, for its lattice, in the DFT code (1 atoms): 4 s on 16 vCPUs (AMD EPYC).", "PBEsol single point, with a search for lower electronic states, in the DFT code, 2 runs (108 atoms): 428 to 451 s each on 8 vCPUs (AMD EPYC).", "RPBE stresses of the perfect crystal, for its lattice, in the DFT code (1 atoms): 5 s on 16 vCPUs (AMD EPYC).", "RPBE single point, with a search for lower electronic states, in the DFT code, 2 runs (108 atoms): 426 to 662 s each on 8 vCPUs (AMD EPYC).", "r²SCAN relaxation, 14 runs (200 to 201 atoms): 145 to 808 s each on 16 vCPUs (AMD EPYC, Intel Xeon).", "PBEsol single point, with a search for lower electronic states, in the DFT code, 2 runs (200 atoms): 29 to 30 s each on one H200.", "RPBE single point, with a search for lower electronic states, in the DFT code, 2 runs (200 atoms): 32 to 33 s each on one H200.", "r²SCAN relaxation, 6 runs (200 to 201 atoms): 15 to 24 s each on one H200.", "r²SCAN single point, with a search for lower electronic states, in the DFT code, 3 runs (200 to 201 atoms): 107 to 111 s each on one H100.", "PBEsol single point, with a search for lower electronic states, in the DFT code, 3 runs (200 to 201 atoms): 43 to 45 s each on one H100.", "RPBE single point, with a search for lower electronic states, in the DFT code, 3 runs (200 to 201 atoms): 49 to 50 s each on one H100."]}